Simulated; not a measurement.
{"series": "Selective deposition: Hf(NMe₂)₄ [tetrakis(dimethylamido)hafnium] on a layer of toluidine [p-toluidine] on each surface", "what_changes": "the surface", "about": "These values are gathered from the members' own records, and the series may have further members that aren't given here. A pair of members is compared in the methods that have both. The methods disagree on it if two put it in opposite orders, each by more than any stated margin, and it's otherwise too close to tell if one is within that margin. Signs are counted likewise. A percentage is null where the mean size is within the margin. Agreement between methods doesn't show that they're right.", "quantities": [{"quantity": "the whole precursor's adsorption energy on the full layer, in eV", "methods_and_checks": ["Plane-wave PAW DFT on slabs in the DFT code. Learned potentials proposed the structures, r²SCAN+rVV10 converged them, and any other method is a single point on those. Energies have no zero-point terms. Each member has the fastest of its searched reactions, by transition-state theory at 250 °C and 10 Pa, so the sort can change along the series. A product can fall back until its by-product leaves, or until a further step uses it up, which is assumed to take a second. An H atom that splits off an arriving molecule on a metal is assumed not to return. The layer is one packing in a small periodic cell, on an ideal slab, and a missing molecule repeats in every cell. A real layer has a range of gaps, and boundaries and dirt, and can spread aside to make room. A co-reactant can also change it, as by hydrolysing a silane's remaining ligands. So these numbers don't say whether a real film grows. No barrier in a layer has been checked against a measurement. Forty cases on layers were searched again, from another seed and with twice the effort. In r²SCAN+rVV10, 76 bound states moved by 0.06 eV on average (5% of the binding), and three were lower by 0.2 to 0.9 eV. 126 reactions' tops moved by 0.15 eV (13% of their mean distance from the gas's level): 12 were lower by 0.2 to 1.3 eV, and 14 higher by 0.2 to 1.0. So the fastest rate at 250 °C moved over a hundredfold on 17 of 75 faces. Both searches share their potentials and their rules for sites, and can miss the same path. These are calculated steps on ideal slabs, and no forecast of whether or where a film grows, even where the methods agree. A rule that we built on such steps called 22 of 50 published cases of selective deposition rightly (44%), where always saying “no selectivity” gets 25."], "members": [{"member": "amorphous HfO₂ with 6.7 OH per nm²", "r²SCAN+rVV10": -0.67, "rev-vdW-DF2": -0.59, "optB88-vdW": -0.92, "HSE06-D3(BJ)": -0.71, "ωB97M-V": -0.77}, {"member": "bare Ru(0001)", "r²SCAN+rVV10": -0.88, "rev-vdW-DF2": -0.72, "optB88-vdW": -1.01}, {"member": "bare W(110)", "r²SCAN+rVV10": -0.98, "rev-vdW-DF2": -0.83, "optB88-vdW": -1.12}], "agreement": {"margin": 0.1, "all methods": {"on_each_member's_sign": {"agree": 3, "disagree": 0}, "on_each_pair's_order": {"agree": 1, "disagree": 0, "too_close_to_tell": 2}}, "rev-vdW-DF2 against r²SCAN+rVV10": {"on_each_member's_sign": {"agree": 3, "disagree": 0}, "on_each_pair's_order": {"agree": 2, "disagree": 0, "too_close_to_tell": 1}, "mean_difference": 0.13, "mean_absolute_difference_as_percent_of_the_mean_size": 15.4, "mean_absolute_difference_in_changes_between_members_as_percent_of_their_mean_size": 25.8}, "optB88-vdW against r²SCAN+rVV10": {"on_each_member's_sign": {"agree": 3, "disagree": 0}, "on_each_pair's_order": {"agree": 1, "disagree": 0, "too_close_to_tell": 2}, "mean_difference": -0.173, "mean_absolute_difference_as_percent_of_the_mean_size": 20.6, "mean_absolute_difference_in_changes_between_members_as_percent_of_their_mean_size": 38.7}}}, {"quantity": "the energy of the fastest reaction's top on the full layer, from the reactants, in eV", "methods_and_checks": ["Plane-wave PAW DFT on slabs in the DFT code. Learned potentials proposed the structures, r²SCAN+rVV10 converged them, and any other method is a single point on those. Energies have no zero-point terms. Each member has the fastest of its searched reactions, by transition-state theory at 250 °C and 10 Pa, so the sort can change along the series. A product can fall back until its by-product leaves, or until a further step uses it up, which is assumed to take a second. An H atom that splits off an arriving molecule on a metal is assumed not to return. The layer is one packing in a small periodic cell, on an ideal slab, and a missing molecule repeats in every cell. A real layer has a range of gaps, and boundaries and dirt, and can spread aside to make room. A co-reactant can also change it, as by hydrolysing a silane's remaining ligands. So these numbers don't say whether a real film grows. No barrier in a layer has been checked against a measurement. Forty cases on layers were searched again, from another seed and with twice the effort. In r²SCAN+rVV10, 76 bound states moved by 0.06 eV on average (5% of the binding), and three were lower by 0.2 to 0.9 eV. 126 reactions' tops moved by 0.15 eV (13% of their mean distance from the gas's level): 12 were lower by 0.2 to 1.3 eV, and 14 higher by 0.2 to 1.0. So the fastest rate at 250 °C moved over a hundredfold on 17 of 75 faces. Both searches share their potentials and their rules for sites, and can miss the same path. These are calculated steps on ideal slabs, and no forecast of whether or where a film grows, even where the methods agree. A rule that we built on such steps called 22 of 50 published cases of selective deposition rightly (44%), where always saying “no selectivity” gets 25."], "members": [{"member": "amorphous HfO₂ with 6.7 OH per nm²", "note": "Hf(NMe₂)₄ → HfC₈H₂₄N₄(H)*, with what it took from the face in brackets. Its product has a HfC₈H₂₅N₄ with no bond to the face or the layer. Whether that would stay wasn't calculated. Somewhere on its path other bonds changed too, or an inhibitor was pushed up.", "r²SCAN+rVV10": 2.46, "rev-vdW-DF2": 2.56, "optB88-vdW": 2.14, "HSE06-D3(BJ)": 2.53, "ωB97M-V": 2.45}, {"member": "bare Ru(0001)", "note": "[C₇H₇N]H* + Hf(NMe₂)₄ → [C₇H₇N]Hf(NMe₂)₃* + HNMe₂, where the inhibitor's group is in square brackets. ", "r²SCAN+rVV10": 0.07, "rev-vdW-DF2": 0.19, "optB88-vdW": -0.04}, {"member": "bare W(110)", "note": "[C₇H₇N]H* + Hf(NMe₂)₄ → [C₇H₇N]Hf(NMe₂)₃* + HNMe₂, where the inhibitor's group is in square brackets.", "r²SCAN+rVV10": -0.31, "rev-vdW-DF2": -0.14, "optB88-vdW": -0.39}], "agreement": {"margin": 0.1, "all methods": {"on_each_member's_sign": {"agree": 2, "disagree": 0, "too_close_to_tell": 1}, "on_each_pair's_order": {"agree": 3, "disagree": 0}}, "rev-vdW-DF2 against r²SCAN+rVV10": {"on_each_member's_sign": {"agree": 2, "disagree": 0, "too_close_to_tell": 1}, "on_each_pair's_order": {"agree": 3, "disagree": 0}, "mean_difference": 0.13, "mean_absolute_difference_as_percent_of_the_mean_size": 13.7, "mean_absolute_difference_in_changes_between_members_as_percent_of_their_mean_size": 2.5}, "optB88-vdW against r²SCAN+rVV10": {"on_each_member's_sign": {"agree": 2, "disagree": 0, "too_close_to_tell": 1}, "on_each_pair's_order": {"agree": 3, "disagree": 0}, "mean_difference": -0.17, "mean_absolute_difference_as_percent_of_the_mean_size": 18.0, "mean_absolute_difference_in_changes_between_members_as_percent_of_their_mean_size": 8.7}}}, {"quantity": "the whole precursor's adsorption energy on the layer with one molecule missing, in eV", "methods_and_checks": ["Plane-wave PAW DFT on slabs in the DFT code. Learned potentials proposed the structures, r²SCAN+rVV10 converged them, and any other method is a single point on those. Energies have no zero-point terms. Each member has the fastest of its searched reactions, by transition-state theory at 250 °C and 10 Pa, so the sort can change along the series. A product can fall back until its by-product leaves, or until a further step uses it up, which is assumed to take a second. An H atom that splits off an arriving molecule on a metal is assumed not to return. The layer is one packing in a small periodic cell, on an ideal slab, and a missing molecule repeats in every cell. A real layer has a range of gaps, and boundaries and dirt, and can spread aside to make room. A co-reactant can also change it, as by hydrolysing a silane's remaining ligands. So these numbers don't say whether a real film grows. No barrier in a layer has been checked against a measurement. Forty cases on layers were searched again, from another seed and with twice the effort. In r²SCAN+rVV10, 76 bound states moved by 0.06 eV on average (5% of the binding), and three were lower by 0.2 to 0.9 eV. 126 reactions' tops moved by 0.15 eV (13% of their mean distance from the gas's level): 12 were lower by 0.2 to 1.3 eV, and 14 higher by 0.2 to 1.0. So the fastest rate at 250 °C moved over a hundredfold on 17 of 75 faces. Both searches share their potentials and their rules for sites, and can miss the same path. These are calculated steps on ideal slabs, and no forecast of whether or where a film grows, even where the methods agree. A rule that we built on such steps called 22 of 50 published cases of selective deposition rightly (44%), where always saying “no selectivity” gets 25."], "members": [{"member": "amorphous HfO₂ with 6.7 OH per nm²", "r²SCAN+rVV10": -0.95, "rev-vdW-DF2": -0.73, "optB88-vdW": -1.17, "HSE06-D3(BJ)": -0.92, "ωB97M-V": -1.12}, {"member": "bare Ru(0001)", "r²SCAN+rVV10": -2.41, "rev-vdW-DF2": -1.79, "optB88-vdW": -1.92}, {"member": "bare W(110)", "r²SCAN+rVV10": -1.16, "rev-vdW-DF2": -0.74, "optB88-vdW": -0.86}], "agreement": {"margin": 0.1, "all methods": {"on_each_member's_sign": {"agree": 3, "disagree": 0}, "on_each_pair's_order": {"agree": 2, "disagree": 1}}, "rev-vdW-DF2 against r²SCAN+rVV10": {"on_each_member's_sign": {"agree": 3, "disagree": 0}, "on_each_pair's_order": {"agree": 2, "disagree": 0, "too_close_to_tell": 1}, "mean_difference": 0.42, "mean_absolute_difference_as_percent_of_the_mean_size": 27.9, "mean_absolute_difference_in_changes_between_members_as_percent_of_their_mean_size": 27.4}, "optB88-vdW against r²SCAN+rVV10": {"on_each_member's_sign": {"agree": 3, "disagree": 0}, "on_each_pair's_order": {"agree": 2, "disagree": 1}, "mean_difference": 0.19, "mean_absolute_difference_as_percent_of_the_mean_size": 22.3, "mean_absolute_difference_in_changes_between_members_as_percent_of_their_mean_size": 48.6}}}, {"quantity": "the energy of the fastest reaction's top on the layer with one molecule missing, from the reactants, in eV", "methods_and_checks": ["Plane-wave PAW DFT on slabs in the DFT code. Learned potentials proposed the structures, r²SCAN+rVV10 converged them, and any other method is a single point on those. Energies have no zero-point terms. Each member has the fastest of its searched reactions, by transition-state theory at 250 °C and 10 Pa, so the sort can change along the series. A product can fall back until its by-product leaves, or until a further step uses it up, which is assumed to take a second. An H atom that splits off an arriving molecule on a metal is assumed not to return. The layer is one packing in a small periodic cell, on an ideal slab, and a missing molecule repeats in every cell. A real layer has a range of gaps, and boundaries and dirt, and can spread aside to make room. A co-reactant can also change it, as by hydrolysing a silane's remaining ligands. So these numbers don't say whether a real film grows. No barrier in a layer has been checked against a measurement. Forty cases on layers were searched again, from another seed and with twice the effort. In r²SCAN+rVV10, 76 bound states moved by 0.06 eV on average (5% of the binding), and three were lower by 0.2 to 0.9 eV. 126 reactions' tops moved by 0.15 eV (13% of their mean distance from the gas's level): 12 were lower by 0.2 to 1.3 eV, and 14 higher by 0.2 to 1.0. So the fastest rate at 250 °C moved over a hundredfold on 17 of 75 faces. Both searches share their potentials and their rules for sites, and can miss the same path. These are calculated steps on ideal slabs, and no forecast of whether or where a film grows, even where the methods agree. A rule that we built on such steps called 22 of 50 published cases of selective deposition rightly (44%), where always saying “no selectivity” gets 25."], "members": [{"member": "amorphous HfO₂ with 6.7 OH per nm²", "note": "Hf(NMe₂)₄ → HfC₈H₂₄N₄(H)*, with what it took from the face in brackets.", "r²SCAN+rVV10": -0.28, "rev-vdW-DF2": -0.04, "optB88-vdW": -0.53, "HSE06-D3(BJ)": -0.16, "ωB97M-V": -0.45}, {"member": "bare Ru(0001)", "note": "Hf(NMe₂)₄ → C₈H₂₃HfN₄* + H*, by C–H scission.", "r²SCAN+rVV10": -2.12, "rev-vdW-DF2": -1.53, "optB88-vdW": -1.58}, {"member": "bare W(110)", "note": "Hf(NMe₂)₄ → C₈H₂₃HfN₄* + H*, by C–H scission.", "r²SCAN+rVV10": -0.8, "rev-vdW-DF2": -0.4, "optB88-vdW": -0.44}], "agreement": {"margin": 0.1, "all methods": {"on_each_member's_sign": {"agree": 2, "disagree": 0, "too_close_to_tell": 1}, "on_each_pair's_order": {"agree": 2, "disagree": 0, "too_close_to_tell": 1}}, "rev-vdW-DF2 against r²SCAN+rVV10": {"on_each_member's_sign": {"agree": 2, "disagree": 0, "too_close_to_tell": 1}, "on_each_pair's_order": {"agree": 3, "disagree": 0}, "mean_difference": 0.41, "mean_absolute_difference_as_percent_of_the_mean_size": 38.4, "mean_absolute_difference_in_changes_between_members_as_percent_of_their_mean_size": 19.0}, "optB88-vdW against r²SCAN+rVV10": {"on_each_member's_sign": {"agree": 3, "disagree": 0}, "on_each_pair's_order": {"agree": 2, "disagree": 0, "too_close_to_tell": 1}, "mean_difference": 0.217, "mean_absolute_difference_as_percent_of_the_mean_size": 35.9, "mean_absolute_difference_in_changes_between_members_as_percent_of_their_mean_size": 42.9}}}]}